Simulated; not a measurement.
{"series": "Selective deposition: WF₆ [tungsten hexafluoride] on a layer of SiMe₃(NMe₂) [(dimethylamino)trimethylsilane] on each surface", "what_changes": "the surface", "about": "These values are gathered from the members' own records, and the series may have further members that aren't given here. A pair of members is compared in the methods that have both. The methods disagree on it if two put it in opposite orders, each by more than any stated margin, and it's otherwise too close to tell if one is within that margin. Signs are counted likewise. A percentage is null where the mean size is within the margin. Agreement between methods doesn't show that they're right.", "quantities": [{"quantity": "the whole precursor's adsorption energy on the full layer, in eV", "methods_and_checks": ["Plane-wave PAW DFT on slabs in the DFT code. Learned potentials proposed the structures, r²SCAN+rVV10 converged them, and any other method is a single point on those. Energies have no zero-point terms. Each member has the fastest of its searched reactions, by transition-state theory at 250 °C and 10 Pa, so the sort can change along the series. A product can fall back until its by-product leaves, or until a further step uses it up, which is assumed to take a second. An H atom that splits off an arriving molecule on a metal is assumed not to return. The layer is one packing in a small periodic cell, on an ideal slab, and a missing molecule repeats in every cell. A real layer has a range of gaps, and boundaries and dirt, and can spread aside to make room. A co-reactant can also change it, as by hydrolysing a silane's remaining ligands. So these numbers don't say whether a real film grows. No barrier in a layer has been checked against a measurement. Forty cases on layers were searched again, from another seed and with twice the effort. In r²SCAN+rVV10, 76 bound states moved by 0.06 eV on average (5% of the binding), and three were lower by 0.2 to 0.9 eV. 126 reactions' tops moved by 0.15 eV (13% of their mean distance from the gas's level): 12 were lower by 0.2 to 1.3 eV, and 14 higher by 0.2 to 1.0. So the fastest rate at 250 °C moved over a hundredfold on 17 of 75 faces. Both searches share their potentials and their rules for sites, and can miss the same path. These are calculated steps on ideal slabs, and no forecast of whether or where a film grows, even where the methods agree. A rule that we built on such steps called 22 of 50 published cases of selective deposition rightly (44%), where always saying “no selectivity” gets 25."], "members": [{"member": "amorphous Al₂O₃ with 7.2 OH per nm²", "r²SCAN+rVV10": -0.46, "rev-vdW-DF2": -0.21, "optB88-vdW": -0.52, "HSE06-D3(BJ)": -0.46}, {"member": "amorphous SiO₂ with 4.1 OH per nm²", "r²SCAN+rVV10": -0.34, "rev-vdW-DF2": -0.26, "optB88-vdW": -0.43, "HSE06-D3(BJ)": -0.39, "ωB97M-V": -0.34}, {"member": "bare W(110)", "note": "It binds more strongly beyond a barrier to its entry. It's held by a transfer of charge, with no bond, and so this depends on its coverage.", "r²SCAN+rVV10": -1.17, "rev-vdW-DF2": -0.98, "optB88-vdW": -1.19}], "agreement": {"margin": 0.1, "all methods": {"on_each_member's_sign": {"agree": 3, "disagree": 0}, "on_each_pair's_order": {"agree": 2, "disagree": 0, "too_close_to_tell": 1}}, "rev-vdW-DF2 against r²SCAN+rVV10": {"on_each_member's_sign": {"agree": 3, "disagree": 0}, "on_each_pair's_order": {"agree": 2, "disagree": 0, "too_close_to_tell": 1}, "mean_difference": 0.173, "mean_absolute_difference_as_percent_of_the_mean_size": 26.4, "mean_absolute_difference_in_changes_between_members_as_percent_of_their_mean_size": 20.5}, "optB88-vdW against r²SCAN+rVV10": {"on_each_member's_sign": {"agree": 3, "disagree": 0}, "on_each_pair's_order": {"agree": 2, "disagree": 0, "too_close_to_tell": 1}, "mean_difference": -0.0567, "mean_absolute_difference_as_percent_of_the_mean_size": 8.6, "mean_absolute_difference_in_changes_between_members_as_percent_of_their_mean_size": 8.4}, "HSE06-D3(BJ) against r²SCAN+rVV10": {"on_each_member's_sign": {"agree": 2, "disagree": 0}, "on_each_pair's_order": {"agree": 0, "disagree": 0, "too_close_to_tell": 1}, "mean_difference": -0.025, "mean_absolute_difference_as_percent_of_the_mean_size": 6.2, "mean_absolute_difference_in_changes_between_members_as_percent_of_their_mean_size": 41.7}}}, {"quantity": "the energy of the fastest reaction's top on the full layer, from the reactants, in eV", "methods_and_checks": ["Plane-wave PAW DFT on slabs in the DFT code. Learned potentials proposed the structures, r²SCAN+rVV10 converged them, and any other method is a single point on those. Energies have no zero-point terms. Each member has the fastest of its searched reactions, by transition-state theory at 250 °C and 10 Pa, so the sort can change along the series. A product can fall back until its by-product leaves, or until a further step uses it up, which is assumed to take a second. An H atom that splits off an arriving molecule on a metal is assumed not to return. The layer is one packing in a small periodic cell, on an ideal slab, and a missing molecule repeats in every cell. A real layer has a range of gaps, and boundaries and dirt, and can spread aside to make room. A co-reactant can also change it, as by hydrolysing a silane's remaining ligands. So these numbers don't say whether a real film grows. No barrier in a layer has been checked against a measurement. Forty cases on layers were searched again, from another seed and with twice the effort. In r²SCAN+rVV10, 76 bound states moved by 0.06 eV on average (5% of the binding), and three were lower by 0.2 to 0.9 eV. 126 reactions' tops moved by 0.15 eV (13% of their mean distance from the gas's level): 12 were lower by 0.2 to 1.3 eV, and 14 higher by 0.2 to 1.0. So the fastest rate at 250 °C moved over a hundredfold on 17 of 75 faces. Both searches share their potentials and their rules for sites, and can miss the same path. These are calculated steps on ideal slabs, and no forecast of whether or where a film grows, even where the methods agree. A rule that we built on such steps called 22 of 50 published cases of selective deposition rightly (44%), where always saying “no selectivity” gets 25."], "members": [{"member": "amorphous Al₂O₃ with 7.2 OH per nm²", "note": "O–[C₃H₉Si]* + WF₆ → O–WF₅* + [C₃H₉Si]F, where the inhibitor's group is in square brackets.", "r²SCAN+rVV10": 0.44, "rev-vdW-DF2": 0.84, "optB88-vdW": 0.59, "HSE06-D3(BJ)": 0.67}, {"member": "amorphous SiO₂ with 4.1 OH per nm²", "note": "O–[C₃H₉Si]* + WF₆ → O–WF₅* + [C₃H₉Si]F, where the inhibitor's group is in square brackets.", "r²SCAN+rVV10": 1.18, "rev-vdW-DF2": 1.48, "optB88-vdW": 1.21, "HSE06-D3(BJ)": 1.43, "ωB97M-V": 1.14}, {"member": "bare W(110)", "note": "WF₆ → WF₅* + F*, where the product has changes beyond this equation (1 more F parted from the W). Its top is a constrained structure, and no saddle. Somewhere on its path inhibitors have moved across the face, with no barrier calculated for that. Somewhere on its path other bonds changed too, or an inhibitor was pushed up.", "r²SCAN+rVV10": -0.97, "rev-vdW-DF2": -0.51, "optB88-vdW": -0.79}], "agreement": {"margin": 0.1, "all methods": {"on_each_member's_sign": {"agree": 3, "disagree": 0}, "on_each_pair's_order": {"agree": 3, "disagree": 0}}, "rev-vdW-DF2 against r²SCAN+rVV10": {"on_each_member's_sign": {"agree": 3, "disagree": 0}, "on_each_pair's_order": {"agree": 3, "disagree": 0}, "mean_difference": 0.387, "mean_absolute_difference_as_percent_of_the_mean_size": 44.8, "mean_absolute_difference_in_changes_between_members_as_percent_of_their_mean_size": 7.4}, "optB88-vdW against r²SCAN+rVV10": {"on_each_member's_sign": {"agree": 3, "disagree": 0}, "on_each_pair's_order": {"agree": 3, "disagree": 0}, "mean_difference": 0.12, "mean_absolute_difference_as_percent_of_the_mean_size": 13.9, "mean_absolute_difference_in_changes_between_members_as_percent_of_their_mean_size": 7.0}, "HSE06-D3(BJ) against r²SCAN+rVV10": {"on_each_member's_sign": {"agree": 2, "disagree": 0}, "on_each_pair's_order": {"agree": 1, "disagree": 0}, "mean_difference": 0.24, "mean_absolute_difference_as_percent_of_the_mean_size": 29.6, "mean_absolute_difference_in_changes_between_members_as_percent_of_their_mean_size": 2.7}}}, {"quantity": "the energy of the fastest reaction's top on the layer with one molecule missing, from the reactants, in eV", "methods_and_checks": ["Plane-wave PAW DFT on slabs in the DFT code. Learned potentials proposed the structures, r²SCAN+rVV10 converged them, and any other method is a single point on those. Energies have no zero-point terms. Each member has the fastest of its searched reactions, by transition-state theory at 250 °C and 10 Pa, so the sort can change along the series. A product can fall back until its by-product leaves, or until a further step uses it up, which is assumed to take a second. An H atom that splits off an arriving molecule on a metal is assumed not to return. The layer is one packing in a small periodic cell, on an ideal slab, and a missing molecule repeats in every cell. A real layer has a range of gaps, and boundaries and dirt, and can spread aside to make room. A co-reactant can also change it, as by hydrolysing a silane's remaining ligands. So these numbers don't say whether a real film grows. No barrier in a layer has been checked against a measurement. Forty cases on layers were searched again, from another seed and with twice the effort. In r²SCAN+rVV10, 76 bound states moved by 0.06 eV on average (5% of the binding), and three were lower by 0.2 to 0.9 eV. 126 reactions' tops moved by 0.15 eV (13% of their mean distance from the gas's level): 12 were lower by 0.2 to 1.3 eV, and 14 higher by 0.2 to 1.0. So the fastest rate at 250 °C moved over a hundredfold on 17 of 75 faces. Both searches share their potentials and their rules for sites, and can miss the same path. These are calculated steps on ideal slabs, and no forecast of whether or where a film grows, even where the methods agree. A rule that we built on such steps called 22 of 50 published cases of selective deposition rightly (44%), where always saying “no selectivity” gets 25."], "members": [{"member": "amorphous Al₂O₃ with 7.2 OH per nm²", "note": "O–H* + WF₆ → O–WF₅* + HF.", "r²SCAN+rVV10": -0.34, "rev-vdW-DF2": -0.12, "optB88-vdW": -0.32, "HSE06-D3(BJ)": -0.28, "ωB97M-V": -0.21}, {"member": "amorphous SiO₂ with 4.1 OH per nm²", "note": "O–H* + WF₆ → O–WF₅* + HF.", "r²SCAN+rVV10": 0.56, "rev-vdW-DF2": 0.8, "optB88-vdW": 0.64, "HSE06-D3(BJ)": 0.7, "ωB97M-V": 0.67}], "agreement": {"margin": 0.1, "all methods": {"on_each_member's_sign": {"agree": 2, "disagree": 0}, "on_each_pair's_order": {"agree": 1, "disagree": 0}}, "rev-vdW-DF2 against r²SCAN+rVV10": {"on_each_member's_sign": {"agree": 2, "disagree": 0}, "on_each_pair's_order": {"agree": 1, "disagree": 0}, "mean_difference": 0.23, "mean_absolute_difference_as_percent_of_the_mean_size": 51.1, "mean_absolute_difference_in_changes_between_members_as_percent_of_their_mean_size": 2.2}, "optB88-vdW against r²SCAN+rVV10": {"on_each_member's_sign": {"agree": 2, "disagree": 0}, "on_each_pair's_order": {"agree": 1, "disagree": 0}, "mean_difference": 0.05, "mean_absolute_difference_as_percent_of_the_mean_size": 11.1, "mean_absolute_difference_in_changes_between_members_as_percent_of_their_mean_size": 6.7}, "HSE06-D3(BJ) against r²SCAN+rVV10": {"on_each_member's_sign": {"agree": 2, "disagree": 0}, "on_each_pair's_order": {"agree": 1, "disagree": 0}, "mean_difference": 0.1, "mean_absolute_difference_as_percent_of_the_mean_size": 22.2, "mean_absolute_difference_in_changes_between_members_as_percent_of_their_mean_size": 8.9}, "ωB97M-V against r²SCAN+rVV10": {"on_each_member's_sign": {"agree": 2, "disagree": 0}, "on_each_pair's_order": {"agree": 1, "disagree": 0}, "mean_difference": 0.12, "mean_absolute_difference_as_percent_of_the_mean_size": 26.7, "mean_absolute_difference_in_changes_between_members_as_percent_of_their_mean_size": 2.2}}}, {"quantity": "the whole precursor's adsorption energy on the layer with one molecule missing, in eV", "methods_and_checks": ["Plane-wave PAW DFT on slabs in the DFT code. Learned potentials proposed the structures, r²SCAN+rVV10 converged them, and any other method is a single point on those. Energies have no zero-point terms. Each member has the fastest of its searched reactions, by transition-state theory at 250 °C and 10 Pa, so the sort can change along the series. A product can fall back until its by-product leaves, or until a further step uses it up, which is assumed to take a second. An H atom that splits off an arriving molecule on a metal is assumed not to return. The layer is one packing in a small periodic cell, on an ideal slab, and a missing molecule repeats in every cell. A real layer has a range of gaps, and boundaries and dirt, and can spread aside to make room. A co-reactant can also change it, as by hydrolysing a silane's remaining ligands. So these numbers don't say whether a real film grows. No barrier in a layer has been checked against a measurement. Forty cases on layers were searched again, from another seed and with twice the effort. In r²SCAN+rVV10, 76 bound states moved by 0.06 eV on average (5% of the binding), and three were lower by 0.2 to 0.9 eV. 126 reactions' tops moved by 0.15 eV (13% of their mean distance from the gas's level): 12 were lower by 0.2 to 1.3 eV, and 14 higher by 0.2 to 1.0. So the fastest rate at 250 °C moved over a hundredfold on 17 of 75 faces. Both searches share their potentials and their rules for sites, and can miss the same path. These are calculated steps on ideal slabs, and no forecast of whether or where a film grows, even where the methods agree. A rule that we built on such steps called 22 of 50 published cases of selective deposition rightly (44%), where always saying “no selectivity” gets 25."], "members": [{"member": "amorphous SiO₂ with 4.1 OH per nm²", "r²SCAN+rVV10": -0.41, "rev-vdW-DF2": -0.31, "optB88-vdW": -0.51, "HSE06-D3(BJ)": -0.47, "ωB97M-V": -0.39}, {"member": "bare W(110)", "r²SCAN+rVV10": -2.96, "rev-vdW-DF2": -2.42, "optB88-vdW": -2.59}], "agreement": {"margin": 0.1, "all methods": {"on_each_member's_sign": {"agree": 2, "disagree": 0}, "on_each_pair's_order": {"agree": 1, "disagree": 0}}, "rev-vdW-DF2 against r²SCAN+rVV10": {"on_each_member's_sign": {"agree": 2, "disagree": 0}, "on_each_pair's_order": {"agree": 1, "disagree": 0}, "mean_difference": 0.32, "mean_absolute_difference_as_percent_of_the_mean_size": 19.0, "mean_absolute_difference_in_changes_between_members_as_percent_of_their_mean_size": 17.3}, "optB88-vdW against r²SCAN+rVV10": {"on_each_member's_sign": {"agree": 2, "disagree": 0}, "on_each_pair's_order": {"agree": 1, "disagree": 0}, "mean_difference": 0.135, "mean_absolute_difference_as_percent_of_the_mean_size": 13.9, "mean_absolute_difference_in_changes_between_members_as_percent_of_their_mean_size": 18.4}}}]}